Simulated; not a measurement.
{"formula": "FrCuH4", "space_group": "C2/m", "property": "effective masses", "method": {"name": "r²SCAN without spin–orbit coupling or phonons, as the bare bands' conductivity masses, averaged over each edge's carriers at 300 K", "program": "The DFT code and BoltzTraP2 26.3.1", "known_error": "In our tests against HSE06 with spin–orbit coupling, r²SCAN's mean masses were 8% off for the electrons of 12 semiconductors and 13% off for the holes of nine, which were mostly too light."}, "notes": ["A carrier's mass is the harmonic mean over directions.", "The distance to the next band is the least at one k-point, among the states within 0.1 eV of the edge.", "Coordinates of k are in the reciprocal axes of the conventional cell.", "The remaining notes are on the crystal's structure and ground state.", "Nearly all the compounds of Fr from which the hull is built are copies of like elements' compounds, so a missing competing phase is likelier than usual.", "The gap in r²SCAN is typically 20 to 30% too narrow, by our tests."], "values": {"electron_mass_mₑ": 0.94, "electron_masses_by_direction_mₑ": {"at 17° from c": 0.45, "at 17° from the normal to the bc plane": 2.0, "along b": 2.1}, "electron_density_of_states_mass_mₑ": 1.8, "effective_density_of_conduction_states_at_300_K_per_cm3": 6e+19, "conduction_bottom_at": "near k = (0.41, 0, 0.05)", "distance_to_the_next_conduction_band_eV": 1.37, "hole_mass_mₑ": 2.7, "hole_masses_by_direction_mₑ": {"along b": 1.6, "along c": 3.1, "normal to the bc plane": 5.5}, "hole_density_of_states_mass_mₑ": 2.7, "effective_density_of_valence_states_at_300_K_per_cm3": 1.1e+20, "valence_top_at": "zone-boundary point k = (1, 0, 0)", "distance_to_the_next_valence_band_eV": 0.97}, "structure": {"cell": {"a": 10.442, "b": 6.847, "c": 6.577, "beta": 100.4}, "sites": [["Fr", "4i", 0.2299, 0, 0.2331], ["Cu", "4i", 0.4102, 0, 0.8698], ["H", "4g", 0, 0.3179, 0], ["H", "4i", 0.2832, 0, 0.7105], ["H", "8j", 0.0124, 0.2878, 0.4496]], "relaxed_in": "r²SCAN", "starting_structure": "a guess, made by putting other elements into another crystal's structure, with its cell estimated from like compounds, by learned potentials and a fit to DFT's volumes"}, "ground_state": {"method": "r²SCAN", "program": "dft", "energy_above_hull_meV_per_atom": 12, "magnetic_order": "none"}, "run_times": {"this_property": ["r²SCAN single point with band energies, 5 runs (12 atoms, 48 k-points): from 5 s (bands at 72 k-points) to 17 s (bands at 258 k-points) on 16 vCPUs, summing to 57 s.", "r²SCAN single point with band energies (12 atoms, 48 k-points, bands at 1 k-point): 11 s on 4 vCPUs (Intel Xeon).", "BoltzTraP2, band interpolation and Boltzmann transport (12 atoms, 2 bands, 573 irreducible k-points): 4 s on 4 vCPUs (AMD EPYC).", "Together these used 16 vCPU-minutes."]}}